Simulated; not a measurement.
{"formula": "Y7AgS5", "space_group": "Cmcm", "property": "plasma frequency and Fermi velocity", "method": {"name": "r²SCAN", "program": "The DFT code and BoltzTraP2 26.3.1", "known_error": "In our tests on 28 metals, its plasma frequencies missed the measured ones by 13% in the median and were mostly too high, most of all in the magnets Fe and FeSn, at 1.7 and 2.6 times the measured."}, "notes": ["BoltzTraP2 interpolated the bands from 1251 irreducible k-points. The sums over the Fermi surface are at 300 K, without spin–orbit coupling. The plasma frequency is Drude's, unscreened. All electrons are taken to have one mean free path λ, which isn't calculated. Correlations that make electrons heavier are left out."], "values": {"plasma_frequency_eV": 2.91, "rms_fermi_velocity_1e5_m_per_s": 3.78, "resistivity_times_mean_free_path_1e-16_ohm_m2": 23.5, "lowest_plasma_frequency_eV": 2.32, "highest_plasma_frequency_eV": 3.44, "resistivity_times_mean_free_path_along_best_axis_1e-16_ohm_m2": 17.3, "resistivity_times_mean_free_path_along_worst_axis_1e-16_ohm_m2": 32.3}, "structure": {"cell": {"a": 3.912, "b": 12.889, "c": 23.602}, "sites": [["Ag", "4c", 0, 0.2033, 0.25], ["Y", "4c", 0, 0.5272, 0.25], ["Y", "8f", 0, 0.0903, 0.1094], ["Y", "8f", 0, 0.183, 0.6746], ["Y", "8f", 0, 0.3632, 0.0365], ["S", "4a", 0, 0, 0], ["S", "8f", 0, 0.2746, 0.5699], ["S", "8f", 0, 0.4532, 0.1402]], "relaxed_in": "r²SCAN", "starting_structure": "a guess, made by putting other elements into another crystal's structure, and relaxing or resizing it with learned potentials"}, "ground_state": {"method": "r²SCAN", "program": "dft", "energy_above_hull_meV_per_atom": 2, "magnetic_order": "none"}, "notes_on_the_results": {"notes": ["The plasma frequency is 3.44 eV along a, 2.85 along b and 2.32 along c, with a root mean square of 2.91. On their own k-mesh, these sums have 0.52 states per eV and atom at the Fermi level.", "The resistivity times λ is 17.3 × 10⁻¹⁶ Ω m² along a, 25.8 along b and 32.3 along c, with a harmonic mean of 23.5."]}, "run_times": {"this_property": ["r²SCAN single point with band energies, 10 runs (26 atoms, 80 k-points): from 24 s (bands at 44 k-points) to 2.1 min (bands at 626 k-points) on 16 vCPUs, summing to 12 min.", "BoltzTraP2, band interpolation and Boltzmann transport, 5 runs (26 atoms, 13 bands): from 3 s (44 irreducible k-points) to 11 s (1,251 irreducible k-points) on 4 vCPUs (AMD EPYC), summing to 26 s.", "Together these used 3.2 vCPU-hours."]}}